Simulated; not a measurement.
{"formula": "Ti2CuAl3", "space_group": "R-3m", "property": "magnetic ordering temperature, exchange couplings and magnons", "method": {"name": "r²SCAN linear response, with a classical Monte Carlo", "program": "The DFT code and UppASD 6.0.2"}, "notes": ["The spins are turned slightly, with all the electrons free to relax, and the energy is mapped on E = −Σ J e·e over pairs of unit vectors, so a positive J favours parallel spins.", "The Curie–Weiss temperature is much rougher than an ordering temperature, and can have the wrong sign where couplings compete.", "A coupling's neighbours are the number of such pairs that an atom of its first site has, on average.", "The remaining notes are on the crystal's structure and ground state.", "r²SCAN can give a metal moments that are too large, or that the real one lacks, and can choose the wrong order."], "caution": "Some of these results are doubtful; see the notes after them.", "values": {"curie_temperature_K": 263, "mean_field_temperature_K": 397, "curie_weiss_temperature_K": 397, "model_keeps_the_order": true, "magnon_bandwidth_meV": 361, "mean_spins_with_what_they_induce_μB": {"Ti": 0.91}, "chief_couplings": [{"pair": "Ti–Ti", "distance_Å": 2.87, "neighbours": 1, "J_meV": 46.3}, {"pair": "Ti–Ti", "distance_Å": 3.16, "neighbours": 3, "J_meV": 6.6}, {"pair": "Ti–Ti", "distance_Å": 4.94, "neighbours": 6, "J_meV": 6.9}, {"pair": "Ti–Ti", "distance_Å": 5.15, "neighbours": 6, "J_meV": 1.0}, {"pair": "Ti–Ti", "distance_Å": 5.84, "neighbours": 3, "J_meV": -2.0}, {"pair": "Ti–Ti", "distance_Å": 5.9, "neighbours": 6, "J_meV": -1.8}, {"pair": "Ti–Ti", "distance_Å": 7.43, "neighbours": 3, "J_meV": -2.5}]}, "structure": {"cell": {"a": 5.152, "c": 11.84}, "sites": [["Ti", "6c", 0, 0, 0.379], ["Cu", "3a", 0, 0, 0], ["Al", "9d", 0.5, 0, 0.5]], "relaxed_in": "r²SCAN", "starting_structure": "a guess, made by putting other elements into another crystal's structure, and relaxing or resizing it with learned potentials"}, "ground_state": {"method": "r²SCAN", "program": "dft", "energy_above_hull_meV_per_atom": 0, "magnetic_order": "ferromagnetic"}, "notes_on_the_results": {"notes": ["In this calculation it is a metal.", "All of one atom's couplings add up to: Ti +103 meV. The model fades them out between 12 and 24 Å, and each sum is of the faded ones, though the chief couplings are given whole.", "In the model this order is stable against every small turn, so no spiral, canting or other order lies lower.", "Moments this small change their size as they turn, which the model leaves out, so the temperatures may be wrong by a factor of two or more.", "The magnons are from linear spin-wave theory without anisotropy, and the stiffness D of ħω = Dq² is 641 meV Å², the geometric mean of three principal values that run from 450 to 1300. That is an exchange stiffness A of 5.2 pJ/m. But the long waves depend too much on distant couplings for that to be given as a value. The higher magnons would be broadened by the electrons' spin flips. The model holds these small moments at a fixed size, so its magnons may be far off.", "The response is on a k-mesh of 1,000 points, with a smearing of 0.1 eV.", "A metal's distant couplings converge slowly. In our test on 142 metals of up to 16 atoms, by the force theorem, a k-mesh 1.5 times as fine, with the couplings faded out by 36 Å, changed the mean-field temperature by a median 1%. It changed those stiffnesses and magnon speeds that we would give as values by a median 3%, and one in ten by over 14%, and it reversed the order's stability against small turns in 9 of the metals."]}, "run_times": {"this_property": ["r²SCAN single point (6 atoms, 196 k-points, spin-polarised, light settings): 6 s on 4 vCPUs (AMD EPYC).", "r²SCAN single point with exchange couplings (6 atoms, 10×10×10 k-mesh, spin-polarised): 19 min on 4 vCPUs (Intel Xeon).", "UppASD, classical Heisenberg Monte Carlo temperature scan with the model's ground state and spin waves (2 spins and 1,283 couplings per cell, supercells of some thousands of spins): 4.5 min on 4 vCPUs (AMD EPYC).", "Together these used 96 vCPU-minutes."]}}